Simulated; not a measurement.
{"property": "nucleation of a metal on a surface: a small cluster, flat against heaped", "metal": "Mo", "atoms": 3, "substrate": "Mo(110)", "series": ["Mo clusters on Mo(110), by the number of atoms", "Clusters of 3 atoms on Mo(110), by the metal", "Clusters of 3 Mo atoms, by the substrate"], "slab": "The slab was cut from the bulk crystal, and its lowest 48 atoms are held. Its cell has 96 atoms.", "method": "Plane-wave PAW DFT, with a dipole correction, a 3×3 k-mesh and 0.15 eV of Gaussian smearing, from which the energies are extrapolated to none. r²SCAN+rVV10 (cutoff 450 eV) chose the structures. RPBE (420 eV) and PBEsol (420 eV) relaxed those again wherever they give a value, with no wider search. Each of these has its own lattice constant. In the DFT code each final energy had a search for lower electronic states with collinear spins, which doesn't try every magnetic order. There is no spin–orbit, zero-point or thermal term, and no vibrations were calculated. The free atom is in each method's lowest state, which needn't be the real atom's.", "search": "The learned potentials PET-MAD-S v1.6.0 and PET-OMat-S v1.0.0 (with D3) relaxed 200 random, grown and altered starts, and any that split or came within 4.3 Å of its periodic image was dropped. r²SCAN+rVV10 at 450 eV on a 2×2 k-mesh shifted off Γ began to relax 7 of their low structures, and went on with 3, of which 1 had the full settings. A potential also chose some of the relaxations' steps, but every structure here ends on DFT's own forces (at most 0.06 eV/Å, or 0.08 in the other relaxed methods).", "definitions": "A cluster is heaped if an atom sits on top of others, or stands over 1.2 Å above one and clearly further from the slab, so an upright one counts. Any other is called flat, and can be tilted, puckered or even three-dimensional. Either may be a saddle. One under which a bond of the slab has parted counts apart, as reacted. Reactions, alloying and defects weren't searched for. But for their difference, the energies are of the lower of flat and heaped, and a positive binding is a gain.", "known_errors": "This method missed our own marks against measurements. In r²SCAN+rVV10, dimers' binding on metals had a median error of 47% (0.09 eV; always guessing the measured median gives 34%), too strong in 6 of 14, with the right sign in 10 of 11 changes over 0.1 eV. Lone atoms' binding, nearly all on metals, had a median error of 26% (0.53 eV; always guessing the measured median gives 15%), too strong in 21 of 26, with the right sign in 48 of 62 changes over 0.1 eV. Whether the flat cluster of six is the lower gave the observed wetting in 50 of 59 pairs, and wrongly said 'wets' in 9 and 'does not wet' in 0, while guessing that metals alone are wetted gets 50. No nitride, silica or passivated face was among these. A search of twice the effort from another seed, on 25 random pairs of this sort, ended over 0.1 eV lower for 8 of 129 structures and as much higher for 1 (by at most 1.2 eV, or 11% of that one's binding against free atoms). It found 6 forms that the first hadn't, and missed 3. With a denser mesh (and a metal one layer thicker) or a wider sheet, the binding per atom of 12 clusters of four against free atoms moved by at most 0.09 eV (2%). Heaped less flat moved by at most 0.11 eV (10% of its mean size), but for one case whose new search missed the lowest heap, by 2.0 eV.", "energies_eV": {"binding per atom, against lone adatoms": {"r²SCAN+rVV10": 0.27, "RPBE": 0.24, "PBEsol": 0.31}, "binding of the last atom, against a lone adatom": {"r²SCAN+rVV10": 0.43, "RPBE": 0.37, "PBEsol": 0.47}, "energy per atom over the bulk metal": {"r²SCAN+rVV10": 0.87, "RPBE": 0.7, "PBEsol": 0.88}, "binding per atom, against free atoms": {"r²SCAN+rVV10": 5.12, "RPBE": 4.95, "PBEsol": 6.24}}, "agreement_on_the_sign": {"binding per atom, against lone adatoms": "all 3 methods agree"}, "forms_not_found": {"heaped": "The potentials' search gave no heaped structure, so DFT tried none."}, "structures_in_r²SCAN+rVV10": {"surface_cell_ang": [[10.89, -7.7], [7.26, 10.27]], "flat": {"shape": "planar", "raised_atoms": 0, "distances_between_neighbours_ang": [2.59, 2.6], "each_atom's_nearest_in_the_slab_ang": ["Mo 2.41, Mo 2.46", "Mo 2.41, Mo 2.46", "Mo 2.44, Mo 2.51"], "heights_over_the_clean_slab's_highest_atom_but_H_ang": [1.95, 1.95, 1.99], "largest_move_of_a_slab_atom_but_H_ang": 0.12, "bader_charge_e": -0.32, "atoms'_Hirshfeld_moments_muB": [0.0, 0.0, 0.0], "moment_of_the_cell_muB": 0.0, "work_function_eV": 4.18, "binding_within_the_cluster_lifted_off_and_frozen_eV": 3.22, "binding_of_that_frozen_cluster_to_the_slab_eV": 12.14, "distance_to_its_periodic_image_ang": 9.0, "atoms_from_its_middle_ang": ["Mo 2.04 -0.86 -0.01", "Mo -1.49 1.64 -0.01", "Mo -0.55 -0.78 0.02"], "nearest_slab_atoms_ang": ["Mo 1.25 -2.18 -1.86", "Mo -2.47 0.45 -1.86", "Mo 0.33 0.46 -1.88", "Mo 3.00 0.40 -1.90", "Mo -0.62 2.96 -1.90", "Mo -1.48 -2.09 -1.91", "Mo 3.96 -2.16 -1.89", "Mo -3.36 3.01 -1.89"]}}, "lone_adatom": {"binding_against_the_free_atom_eV": {"r²SCAN+rVV10": 4.85, "RPBE": 4.71, "PBEsol": 5.93}, "in_r²SCAN+rVV10": {"each_atom's_nearest_in_the_slab_ang": ["Mo 2.39, Mo 2.39"], "heights_over_the_clean_slab's_highest_atom_but_H_ang": [1.81], "largest_move_of_a_slab_atom_but_H_ang": 0.11, "bader_charge_e": -0.11, "atoms'_Hirshfeld_moments_muB": [0.0], "moment_of_the_cell_muB": 0.0, "work_function_eV": 4.47}}, "free_atom's_unpaired_electrons": {"r²SCAN+rVV10": 6.0, "RPBE": 6.0, "PBEsol": 6.0}, "bulk_metal_cohesive_energy_eV": {"r²SCAN+rVV10": 5.99, "RPBE": 5.65, "PBEsol": 7.12}, "clean_slab_in_r²SCAN+rVV10": {"work_function_eV": 4.75}, "other_runs": "Those of the lone adatom, the clean slab and the other references are in this pair's record of two atoms, and each smaller cluster's in its own.", "run_times": ["search for a cluster's structures on the learned potential PET-MAD-S v1.6.0 (99 atoms): 536 s on 8 vCPUs (AMD EPYC).", "search for a cluster's structures on the learned potential PET-OMat-S v1.0.0 (99 atoms): 402 s on 8 vCPUs (AMD EPYC).", "r²SCAN+rVV10 points of a first look at a cluster (first steps chosen on PET-MAD-S v1.6.0, corrected to them), in the DFT code, 4 runs (99 atoms): 293 to 794 s each on 16 vCPUs (AMD EPYC, Intel Xeon).", "r²SCAN+rVV10 points of a first look at a cluster (first steps chosen on PET-OMat-S v1.0.0, corrected to them), in the DFT code, 3 runs (99 atoms): 361 to 608 s each on 16 vCPUs (AMD EPYC, Intel Xeon).", "r²SCAN+rVV10 points that relax a cluster (first steps chosen on PET-MAD-S v1.6.0, corrected to them), in the DFT code, 2 runs (99 atoms): 155 to 203 s each on 8 vCPUs (Intel Xeon).", "r²SCAN+rVV10 points that relax a cluster (first steps chosen on PET-MAD-S v1.6.0, corrected to them), in the DFT code (99 atoms): 244 s on 16 vCPUs (Intel Xeon).", "r²SCAN+rVV10 points that relax a cluster, with the search for lower states (first steps chosen on PET-MAD-S v1.6.0, corrected to them), in the DFT code (99 atoms): 1,427 s on 32 vCPUs (Intel Xeon).", "RPBE points that relax a cluster, with the search for lower states (first steps chosen on PET-MAD-S v1.6.0, corrected to them), in the DFT code (99 atoms): 297 s on 32 vCPUs (AMD EPYC).", "PBEsol points that relax a cluster, with the search for lower states (first steps chosen on PET-MAD-S v1.6.0, corrected to them), in the DFT code (99 atoms): 216 s on 32 vCPUs (AMD EPYC).", "r²SCAN+rVV10 single points of a cluster lifted off its slab, with the search for lower states, in the DFT code (3 atoms): 108 s on 8 vCPUs (AMD EPYC)."]}